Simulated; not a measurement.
{"series": "Adsorption of Si(OEt)4 on the Cl-ended (100) faces of Si and Ge", "what_changes": "the share of Ge", "about": "These values are gathered from the members' own records, and the series may have further members that aren't given here. A pair of members is compared in the methods that have both. The methods disagree on it if two put it in opposite orders, each by more than any stated margin, and it's otherwise too close to tell if one is within that margin. Signs are counted likewise. A percentage is null where the mean size is within the margin. Agreement between methods doesn't show that they're right.", "quantities": [{"quantity": "adsorption energy, in eV", "methods_and_checks": ["Plane-wave PAW DFT, with one adsorbate in a periodic slab's cell. A learned potential proposed the poses, r²SCAN+rVV10 relaxed the best, and the other functionals took its lowest structure, which they relaxed again on metals and left as it was elsewhere, so another form may be lower in them. Each value is for the lowest structure found in which the adsorbate stays whole, counted from the clean slab and the free adsorbate, and is negative for binding. A member that reacted in every start, or in effect in its lowest structure, is missing. Reactions weren't searched for and no barrier was calculated, so a member with no remark on a lower product may be only metastable too. Members can also differ in their cell, as each one's coverage shows, and unlike surfaces in their slab's thickness and in how fully they're ended."], "members": [{"member": "Si(100)-(2×1), with one Cl on each dimer atom", "note": "0.8 per nm²; no bond to the surface; its class is unchecked against measurements", "r²SCAN+rVV10": -0.58, "rev-vdW-DF2": -0.52, "RPBE-D3": -0.53, "HSE06-D3": -0.61, "ωB97M-V": -0.66}, {"member": "Si₀.₅Ge₀.₅(100)-(2×1), with one Cl on each dimer atom", "note": "0.8 per nm²; no bond to the surface; its class is unchecked against measurements", "r²SCAN+rVV10": -0.61, "rev-vdW-DF2": -0.56, "RPBE-D3": -0.56, "HSE06-D3": -0.64, "ωB97M-V": -0.66}, {"member": "Ge(100)-(2×1), with one Cl on each dimer atom", "note": "0.8 per nm²; no bond to the surface; its class is unchecked against measurements", "r²SCAN+rVV10": -0.59, "rev-vdW-DF2": -0.52, "RPBE-D3": -0.52, "HSE06-D3": -0.61, "ωB97M-V": -0.63}], "agreement": {"margin": 0.05, "all methods": {"on_each_member's_sign": {"agree": 3, "disagree": 0}, "on_each_pair's_order": {"agree": 0, "disagree": 0, "too_close_to_tell": 3}}, "rev-vdW-DF2 against r²SCAN+rVV10": {"on_each_member's_sign": {"agree": 3, "disagree": 0}, "on_each_pair's_order": {"agree": 0, "disagree": 0, "too_close_to_tell": 3}, "mean_difference": 0.06, "mean_absolute_difference_as_percent_of_the_mean_size": 10.1, "mean_absolute_difference_in_changes_between_members_as_percent_of_their_mean_size": null}, "RPBE-D3 against r²SCAN+rVV10": {"on_each_member's_sign": {"agree": 3, "disagree": 0}, "on_each_pair's_order": {"agree": 0, "disagree": 0, "too_close_to_tell": 3}, "mean_difference": 0.0567, "mean_absolute_difference_as_percent_of_the_mean_size": 9.6, "mean_absolute_difference_in_changes_between_members_as_percent_of_their_mean_size": null}, "HSE06-D3 against r²SCAN+rVV10": {"on_each_member's_sign": {"agree": 3, "disagree": 0}, "on_each_pair's_order": {"agree": 0, "disagree": 0, "too_close_to_tell": 3}, "mean_difference": -0.0267, "mean_absolute_difference_as_percent_of_the_mean_size": 4.5, "mean_absolute_difference_in_changes_between_members_as_percent_of_their_mean_size": null}, "ωB97M-V against r²SCAN+rVV10": {"on_each_member's_sign": {"agree": 3, "disagree": 0}, "on_each_pair's_order": {"agree": 0, "disagree": 0, "too_close_to_tell": 3}, "mean_difference": -0.0567, "mean_absolute_difference_as_percent_of_the_mean_size": 9.6, "mean_absolute_difference_in_changes_between_members_as_percent_of_their_mean_size": null}}}]}